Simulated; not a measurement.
{"formula": "Ca2OTe", "space_group": "P4/nmm", "property": "Bader charges", "method": {"name": "r²SCAN, with Bader's analysis of the density", "program": "our DFT code", "known_error": "In our tests on over 100 crystals, our DFT code's and VASP's mean charges of an element differed by 0.01 e in the median, and by about 0.3 e at most, in perchlorates, where our DFT code's match a calculation with all the electrons."}, "notes": ["A Bader charge is not an oxidation state: in a salt it's usually smaller, and in an alloy it also counts how the atoms share the space.", "Our own script averages the atoms' charges, and gives any maximum of the density on a bond between two like atoms of a non-metal or metalloid to those atoms.", "The values leave out spin–orbit coupling.", "The remaining notes are on the crystal's structure and ground state.", "The gap in r²SCAN is typically 20 to 30% too narrow, by our tests.", "With spin–orbit coupling a gap in r²SCAN is usually too narrow, so it needn't be nearer the real one than the gap without."], "values": {"mean_charges_e": {"Ca": 1.51, "O": -1.52, "Te": -1.49}, "mean_basin_volumes_Å3": {"Ca": 13.5, "O": 16.1, "Te": 48.6}}, "structure": {"origin_choice": 2, "cell": {"a": 4.505, "c": 9.035}, "sites": [["Ca", "2a", 0.75, 0.25, 0], ["Ca", "2c", 0.25, 0.25, 0.3246], ["O", "2c", 0.25, 0.25, 0.0776], ["Te", "2c", 0.25, 0.25, 0.6859]], "relaxed_in": "r²SCAN", "starting_structure": "a guess, made by putting other elements into another crystal's structure, and relaxing or resizing it with learned potentials"}, "ground_state": {"method": "r²SCAN", "program": "our DFT code", "energy_above_hull_meV_per_atom": 26, "magnetic_order": "none"}, "run_times": {"this_property": ["Our DFT code, r²SCAN single point with Bader charges (8 atoms, 192 k-points): 7 s on 4 vCPUs (AMD EPYC)."]}}